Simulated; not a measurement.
{"material": "amorphous Ge₄₀Si₂₀Se₃₁.₂S₈.₈", "family": "chalcogenide glasses", "design": {"Ge": 40, "As": 0, "Sb": 0, "Si": 20, "Ga": 0, "chalcogens": {"Se": 78, "S": 22}}, "nominal_atomic_percent": {"Ge": 40, "Si": 20, "Se": 31.2, "S": 8.8}, "method": "One small cell of this glass, which a learned potential quenched from the melt. r²SCAN-D3 in the DFT code relaxed the atoms without spin, in a cell whose volume the potential had set, and HSE06 was run on the result. A gap lies between a cell's highest filled and lowest empty levels at Γ. The gap without tail states leaves about four orbitals per hundred atoms out of each band. The formation energy is from the elements' crystals, with no correction. The quench is many orders of magnitude faster than any real melt's, and the glass has no hydrogen or pores, so a deposited film may be denser or lighter. This composition may crystallise or unmix when it is really melted. In tests r²SCAN-D3 lowered the potential's resting cells by 20 to 75 meV/atom, so the potential's structures are approximate.", "check_against_measurements": "None of these values has been checked against measurements.", "atoms_in_the_cell": {"Ge": 32, "S": 7, "Se": 25, "Si": 16}, "shows_crystalline_order": false, "formation_energy_ev_per_atom": -0.094, "r2scan_gap_ev": 0.713, "r2scan_gap_without_tail_states_ev": 1.466, "hse06_gap_ev": 1.032, "hse06_gap_without_tail_states_ev": 1.863, "relaxation": {"converged": true, "steps": 13, "energy_change_ev": -2.137, "largest_force_left_ev_per_angstrom": 0.05}, "structure_from_the_learned_potential": {"cubic_cell_side_angstrom": 12.82, "positions_angstrom": {"Ge": [[1.166, 11.99, 8.039], [6.905, 7.807, 8.794], [8.493, 1.813, 6.142], [7.79, 7.208, 6.554], [9.599, 8.912, 1.789], [1.735, 0.39, 3.216], [12.275, 11.991, 6.246], [5.815, 2.977, 12.046], [0.594, 10.338, 4.713], [9.903, 11.704, 11.79], [2.976, 3.314, 3.147], [0.024, 8.108, 3.885], [0.381, 11.298, 2.387], [10.388, 9.747, 10.311], [3.483, 6.775, 9.986], [6.64, 9.401, 12.265], [10.997, 12.515, 2.554], [5.967, 7.079, 0.086], [2.108, 3.185, 7.972], [1.243, 4.206, 11.712], [8.358, 8.356, 10.698], [8.948, 6.183, 11.713], [6.2, 1.476, 8.991], [6.711, 5.239, 11.392], [1.677, 5.196, 9.456], [2.47, 7.431, 3.244], [11.71, 0.418, 12.695], [12.747, 2.14, 11.165], [1.336, 1.246, 9.33], [9.047, 6.568, 1.382], [12.448, 6.569, 8.863], [11.048, 5.461, 10.691]], "S": [[8.424, 12.786, 10.386], [11.333, 1.643, 3.769], [1.589, 2.063, 1.779], [1.753, 5.346, 2.333], [4.41, 3.743, 1.094], [5.434, 1.174, 3.778], [2.962, 8.817, 0.646]], "Se": [[3.217, 12.146, 6.765], [6.426, 5.458, 5.589], [10.833, 3.145, 10.154], [7.81, 11.831, 2.496], [5.515, 9.795, 8.742], [12.791, 8.734, 10.229], [7.105, 12.692, 7.117], [7.367, 9.012, 5.054], [3.129, 8.191, 6.439], [7.921, 3.258, 8.249], [4.428, 10.375, 3.851], [10.339, 5.448, 3.099], [7.521, 2.259, 0.824], [12.02, 8.882, 1.667], [4.479, 12.526, 0.859], [10.111, 6.455, 6.662], [10.513, 1.047, 7.483], [9.993, 10.363, 8.021], [3.269, 0.639, 10.628], [0.939, 3.112, 5.825], [10.15, 11.222, 4.717], [4.51, 2.699, 7.29], [0.664, 11.495, 12.557], [12.399, 5.649, 12.628], [6.788, 6.421, 2.196]], "Si": [[3.645, 7.045, 12.411], [4.308, 10.287, 12.484], [5.606, 5.875, 9.38], [9.423, 9.086, 4.143], [4.0, 12.506, 3.177], [3.471, 8.77, 8.638], [2.624, 11.351, 11.195], [6.381, 0.662, 1.914], [0.22, 1.106, 4.948], [8.395, 10.602, 0.607], [2.839, 10.288, 5.483], [9.016, 12.397, 8.38], [6.025, 4.427, 7.571], [1.698, 10.113, 9.415], [2.841, 5.018, 0.484], [10.713, 7.154, 4.591]]}}, "structure_relaxed_by_dft": {"cubic_cell_side_angstrom": 12.82, "positions_angstrom": {"Ge": [[0.86, 11.723, 8.01], [6.957, 7.81, 8.8], [8.55, 1.904, 6.207], [7.843, 7.204, 6.559], [9.657, 9.065, 1.848], [1.789, 0.544, 3.288], [12.422, 11.846, 5.846], [5.622, 2.975, 12.042], [0.705, 10.228, 4.352], [9.829, 11.793, 11.758], [3.244, 3.41, 3.081], [0.06, 7.988, 3.689], [0.331, 11.67, 2.42], [10.505, 9.698, 10.621], [3.514, 6.693, 9.876], [6.603, 9.359, 12.317], [10.886, 0.06, 2.406], [5.93, 7.029, 0.065], [2.098, 3.063, 8.023], [1.244, 4.085, 11.684], [8.323, 8.54, 10.692], [8.975, 6.345, 11.716], [6.289, 1.315, 9.01], [6.825, 5.175, 11.482], [1.637, 5.123, 9.441], [2.554, 7.403, 3.136], [11.741, 0.472, 12.744], [12.652, 2.096, 11.071], [1.199, 1.072, 9.237], [8.895, 6.797, 1.424], [12.534, 6.667, 8.767], [11.144, 5.579, 10.7]], "S": [[8.303, 12.768, 10.289], [11.436, 1.934, 3.742], [1.922, 2.111, 1.742], [1.759, 5.378, 2.267], [4.6, 4.08, 1.141], [5.473, 1.262, 3.577], [2.867, 8.795, 0.557]], "Se": [[3.011, 11.979, 6.872], [6.296, 5.535, 5.69], [10.664, 3.217, 10.398], [7.663, 11.686, 2.564], [5.513, 9.716, 8.449], [0.571, 8.252, 10.508], [7.204, 12.65, 7.102], [7.522, 9.006, 5.061], [2.771, 8.116, 6.417], [7.835, 3.292, 8.313], [4.637, 10.461, 4.07], [10.032, 5.539, 3.142], [7.496, 1.969, 0.522], [11.989, 8.614, 1.491], [4.328, 12.456, 0.936], [10.15, 6.515, 6.652], [10.505, 1.108, 7.518], [10.214, 10.35, 8.272], [3.177, 0.514, 10.546], [0.69, 3.208, 6.053], [10.156, 11.394, 5.051], [4.459, 2.695, 7.226], [0.595, 11.332, 12.723], [12.47, 5.544, 12.673], [6.656, 6.489, 2.241]], "Si": [[3.633, 7.056, 12.292], [4.29, 10.314, 12.519], [5.718, 5.881, 9.486], [9.614, 9.262, 4.228], [4.003, 12.503, 3.312], [3.475, 8.715, 8.561], [2.5, 11.294, 11.261], [6.399, 0.523, 1.783], [0.198, 1.234, 4.946], [8.373, 10.681, 0.596], [2.799, 10.215, 5.435], [9.144, 12.331, 8.373], [5.934, 4.445, 7.655], [1.691, 9.938, 9.489], [2.826, 5.041, 0.41], [10.729, 7.204, 4.54]]}}, "run_times": ["a learned potential's quench at 0.5 K/ps in LAMMPS, 4 melts to a run, 4 runs (400 to 401 atoms): 5,323 to 5,681 s each on 4 vCPUs (Intel Xeon).", "a learned potential's quench of 6 small cells in LAMMPS (80 atoms): 245 s on 4 vCPUs (AMD EPYC).", "r²SCAN-D3 relaxation, 6 runs (80 atoms): 57 to 223 s each on 16 vCPUs (AMD EPYC, Intel Xeon).", "r²SCAN-D3 single point, 6 runs (80 atoms): 8 to 14 s each on 16 vCPUs (AMD EPYC).", "HSE06 single point, 6 runs (80 atoms): 30 to 41 s each on 16 vCPUs (AMD EPYC, Intel Xeon)."]}